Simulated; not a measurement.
{"series": "Selective deposition: Ir(MeCp)(chd) [(1,3-cyclohexadiene)(methylcyclopentadienyl)iridium] on a layer of SiMe₃(NMe₂) [(dimethylamino)trimethylsilane] on each surface", "what_changes": "the surface", "about": "These values are gathered from the members' own records, and the series may have further members that aren't given here. A pair of members is compared in the methods that have both. The methods disagree on it if two put it in opposite orders, each by more than any stated margin, and it's otherwise too close to tell if one is within that margin. Signs are counted likewise. A percentage is null where the mean size is within the margin. Agreement between methods doesn't show that they're right.", "quantities": [{"quantity": "the whole precursor's adsorption energy on the full layer, in eV", "methods_and_checks": ["Plane-wave PAW DFT on slabs in the DFT code. Learned potentials proposed the structures, r²SCAN+rVV10 converged them, and any other method is a single point on those. Energies have no zero-point terms. Each member has the fastest of its searched reactions, by transition-state theory at 250 °C and 10 Pa, so the sort can change along the series. A product can fall back until its by-product leaves, or until a further step uses it up, which is assumed to take a second. An H atom that splits off an arriving molecule on a metal is assumed not to return. The layer is one packing in a small periodic cell, on an ideal slab, and a missing molecule repeats in every cell. A real layer has a range of gaps, and boundaries and dirt, and can spread aside to make room. A co-reactant can also change it, as by hydrolysing a silane's remaining ligands. So these numbers don't say whether a real film grows. No barrier in a layer has been checked against a measurement. Forty cases on layers were searched again, from another seed and with twice the effort. In r²SCAN+rVV10, 76 bound states moved by 0.06 eV on average (5% of the binding), and three were lower by 0.2 to 0.9 eV. 126 reactions' tops moved by 0.15 eV (13% of their mean distance from the gas's level): 12 were lower by 0.2 to 1.3 eV, and 14 higher by 0.2 to 1.0. So the fastest rate at 250 °C moved over a hundredfold on 17 of 75 faces. Both searches share their potentials and their rules for sites, and can miss the same path. These are calculated steps on ideal slabs, and no forecast of whether or where a film grows, even where the methods agree. A rule that we built on such steps called 22 of 50 published cases of selective deposition rightly (44%), where always saying “no selectivity” gets 25."], "members": [{"member": "amorphous SiO₂ with 4.1 OH per nm²", "r²SCAN+rVV10": -0.63, "rev-vdW-DF2": -0.53, "optB88-vdW": -0.84, "HSE06-D3(BJ)": -0.68, "ωB97M-V": -0.76}, {"member": "bare Ru(0001)", "r²SCAN+rVV10": -0.7, "rev-vdW-DF2": -0.59, "optB88-vdW": -0.81}, {"member": "methylated amorphous SiO₂ (a model of SiOCH), with 2.8 Si–CH₃ and 1.4 OH per nm²", "r²SCAN+rVV10": -0.67, "rev-vdW-DF2": -0.62, "optB88-vdW": -0.89, "HSE06-D3(BJ)": -0.79, "ωB97M-V": -0.76}], "agreement": {"margin": 0.1, "all methods": {"on_each_member's_sign": {"agree": 3, "disagree": 0}, "on_each_pair's_order": {"agree": 0, "disagree": 0, "too_close_to_tell": 3}}, "rev-vdW-DF2 against r²SCAN+rVV10": {"on_each_member's_sign": {"agree": 3, "disagree": 0}, "on_each_pair's_order": {"agree": 0, "disagree": 0, "too_close_to_tell": 3}, "mean_difference": 0.0867, "mean_absolute_difference_as_percent_of_the_mean_size": 13.0, "mean_absolute_difference_in_changes_between_members_as_percent_of_their_mean_size": null}, "optB88-vdW against r²SCAN+rVV10": {"on_each_member's_sign": {"agree": 3, "disagree": 0}, "on_each_pair's_order": {"agree": 0, "disagree": 0, "too_close_to_tell": 3}, "mean_difference": -0.18, "mean_absolute_difference_as_percent_of_the_mean_size": 27.0, "mean_absolute_difference_in_changes_between_members_as_percent_of_their_mean_size": null}, "HSE06-D3(BJ) against r²SCAN+rVV10": {"on_each_member's_sign": {"agree": 2, "disagree": 0}, "on_each_pair's_order": {"agree": 0, "disagree": 0, "too_close_to_tell": 1}, "mean_difference": -0.085, "mean_absolute_difference_as_percent_of_the_mean_size": 13.1, "mean_absolute_difference_in_changes_between_members_as_percent_of_their_mean_size": null}, "ωB97M-V against r²SCAN+rVV10": {"on_each_member's_sign": {"agree": 2, "disagree": 0}, "on_each_pair's_order": {"agree": 0, "disagree": 0, "too_close_to_tell": 1}, "mean_difference": -0.11, "mean_absolute_difference_as_percent_of_the_mean_size": 16.9, "mean_absolute_difference_in_changes_between_members_as_percent_of_their_mean_size": null}}}, {"quantity": "the energy of the fastest reaction's top on the full layer, from the reactants, in eV", "methods_and_checks": ["Plane-wave PAW DFT on slabs in the DFT code. Learned potentials proposed the structures, r²SCAN+rVV10 converged them, and any other method is a single point on those. Energies have no zero-point terms. Each member has the fastest of its searched reactions, by transition-state theory at 250 °C and 10 Pa, so the sort can change along the series. A product can fall back until its by-product leaves, or until a further step uses it up, which is assumed to take a second. An H atom that splits off an arriving molecule on a metal is assumed not to return. The layer is one packing in a small periodic cell, on an ideal slab, and a missing molecule repeats in every cell. A real layer has a range of gaps, and boundaries and dirt, and can spread aside to make room. A co-reactant can also change it, as by hydrolysing a silane's remaining ligands. So these numbers don't say whether a real film grows. No barrier in a layer has been checked against a measurement. Forty cases on layers were searched again, from another seed and with twice the effort. In r²SCAN+rVV10, 76 bound states moved by 0.06 eV on average (5% of the binding), and three were lower by 0.2 to 0.9 eV. 126 reactions' tops moved by 0.15 eV (13% of their mean distance from the gas's level): 12 were lower by 0.2 to 1.3 eV, and 14 higher by 0.2 to 1.0. So the fastest rate at 250 °C moved over a hundredfold on 17 of 75 faces. Both searches share their potentials and their rules for sites, and can miss the same path. These are calculated steps on ideal slabs, and no forecast of whether or where a film grows, even where the methods agree. A rule that we built on such steps called 22 of 50 published cases of selective deposition rightly (44%), where always saying “no selectivity” gets 25."], "members": [{"member": "amorphous SiO₂ with 4.1 OH per nm²", "note": "O–H* + Ir(MeCp)(chd) → O–Ir(chd)* + MeCpH. Its top is a constrained structure, and no saddle.", "r²SCAN+rVV10": 3.3, "rev-vdW-DF2": 3.58, "optB88-vdW": 3.08, "HSE06-D3(BJ)": 3.58, "ωB97M-V": 3.29}, {"member": "methylated amorphous SiO₂ (a model of SiOCH), with 2.8 Si–CH₃ and 1.4 OH per nm²", "note": "O–H* + Ir(MeCp)(chd) → O–Ir(chd)* + MeCpH.", "r²SCAN+rVV10": 1.2, "rev-vdW-DF2": 1.23, "optB88-vdW": 0.78, "HSE06-D3(BJ)": 1.26, "ωB97M-V": 1.43}], "agreement": {"margin": 0.1, "all methods": {"on_each_member's_sign": {"agree": 2, "disagree": 0}, "on_each_pair's_order": {"agree": 1, "disagree": 0}}, "rev-vdW-DF2 against r²SCAN+rVV10": {"on_each_member's_sign": {"agree": 2, "disagree": 0}, "on_each_pair's_order": {"agree": 1, "disagree": 0}, "mean_difference": 0.155, "mean_absolute_difference_as_percent_of_the_mean_size": 6.9, "mean_absolute_difference_in_changes_between_members_as_percent_of_their_mean_size": 11.9}, "optB88-vdW against r²SCAN+rVV10": {"on_each_member's_sign": {"agree": 2, "disagree": 0}, "on_each_pair's_order": {"agree": 1, "disagree": 0}, "mean_difference": -0.32, "mean_absolute_difference_as_percent_of_the_mean_size": 14.2, "mean_absolute_difference_in_changes_between_members_as_percent_of_their_mean_size": 9.5}, "HSE06-D3(BJ) against r²SCAN+rVV10": {"on_each_member's_sign": {"agree": 2, "disagree": 0}, "on_each_pair's_order": {"agree": 1, "disagree": 0}, "mean_difference": 0.17, "mean_absolute_difference_as_percent_of_the_mean_size": 7.6, "mean_absolute_difference_in_changes_between_members_as_percent_of_their_mean_size": 10.5}, "ωB97M-V against r²SCAN+rVV10": {"on_each_member's_sign": {"agree": 2, "disagree": 0}, "on_each_pair's_order": {"agree": 1, "disagree": 0}, "mean_difference": 0.11, "mean_absolute_difference_as_percent_of_the_mean_size": 5.3, "mean_absolute_difference_in_changes_between_members_as_percent_of_their_mean_size": 11.4}}}, {"quantity": "the whole precursor's adsorption energy on the layer with one molecule missing, in eV", "methods_and_checks": ["Plane-wave PAW DFT on slabs in the DFT code. Learned potentials proposed the structures, r²SCAN+rVV10 converged them, and any other method is a single point on those. Energies have no zero-point terms. Each member has the fastest of its searched reactions, by transition-state theory at 250 °C and 10 Pa, so the sort can change along the series. A product can fall back until its by-product leaves, or until a further step uses it up, which is assumed to take a second. An H atom that splits off an arriving molecule on a metal is assumed not to return. The layer is one packing in a small periodic cell, on an ideal slab, and a missing molecule repeats in every cell. A real layer has a range of gaps, and boundaries and dirt, and can spread aside to make room. A co-reactant can also change it, as by hydrolysing a silane's remaining ligands. So these numbers don't say whether a real film grows. No barrier in a layer has been checked against a measurement. Forty cases on layers were searched again, from another seed and with twice the effort. In r²SCAN+rVV10, 76 bound states moved by 0.06 eV on average (5% of the binding), and three were lower by 0.2 to 0.9 eV. 126 reactions' tops moved by 0.15 eV (13% of their mean distance from the gas's level): 12 were lower by 0.2 to 1.3 eV, and 14 higher by 0.2 to 1.0. So the fastest rate at 250 °C moved over a hundredfold on 17 of 75 faces. Both searches share their potentials and their rules for sites, and can miss the same path. These are calculated steps on ideal slabs, and no forecast of whether or where a film grows, even where the methods agree. A rule that we built on such steps called 22 of 50 published cases of selective deposition rightly (44%), where always saying “no selectivity” gets 25."], "members": [{"member": "amorphous SiO₂ with 4.1 OH per nm²", "r²SCAN+rVV10": -0.71, "rev-vdW-DF2": -0.63, "optB88-vdW": -0.94, "HSE06-D3(BJ)": -0.79, "ωB97M-V": -0.81}, {"member": "bare Ru(0001)", "r²SCAN+rVV10": -1.11, "rev-vdW-DF2": -0.95, "optB88-vdW": -1.22}], "agreement": {"margin": 0.1, "all methods": {"on_each_member's_sign": {"agree": 2, "disagree": 0}, "on_each_pair's_order": {"agree": 1, "disagree": 0}}, "rev-vdW-DF2 against r²SCAN+rVV10": {"on_each_member's_sign": {"agree": 2, "disagree": 0}, "on_each_pair's_order": {"agree": 1, "disagree": 0}, "mean_difference": 0.12, "mean_absolute_difference_as_percent_of_the_mean_size": 13.2, "mean_absolute_difference_in_changes_between_members_as_percent_of_their_mean_size": 20.0}, "optB88-vdW against r²SCAN+rVV10": {"on_each_member's_sign": {"agree": 2, "disagree": 0}, "on_each_pair's_order": {"agree": 1, "disagree": 0}, "mean_difference": -0.17, "mean_absolute_difference_as_percent_of_the_mean_size": 18.7, "mean_absolute_difference_in_changes_between_members_as_percent_of_their_mean_size": 30.0}}}]}